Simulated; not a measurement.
{"formula": "Y3Ag2Sn4", "space_group": "C2/m", "property": "Bader charges", "method": {"name": "r²SCAN, with Bader's analysis of the density", "program": "our DFT code", "known_error": "In our tests on over 100 crystals, our DFT code's and VASP's mean charges of an element differed by 0.01 e in the median, and by about 0.3 e at most, in perchlorates, where our DFT code's match a calculation with all the electrons."}, "notes": ["Sites are numbered by element in the order of the structure's list, and are given only where an element's atoms differ by 0.05 e or more.", "A Bader charge is not an oxidation state: in a salt it's usually smaller, and in an alloy it also counts how the atoms share the space.", "Our own script averages the atoms' charges, and gives any maximum of the density on a bond between two like atoms of a non-metal or metalloid to those atoms.", "Electrons between the atoms, as in an electride, count as an atom's unless the density has a maximum there.", "The values leave out spin–orbit coupling."], "caution": "The crystal's structure or ground state is in some doubt; see the notes after the results.", "values": {"mean_charges_e": {"Y": 1.6, "Ag": -0.58, "Sn": -0.91}, "charges_of_unlike_sites_e": {"Sn1": -0.8, "Sn2": -1.02}, "mean_basin_volumes_Å3": {"Y": 17.8, "Ag": 21.9, "Sn": 31.7}}, "structure": {"cell": {"a": 11.682, "b": 4.564, "c": 8.854, "beta": 108.5}, "sites": [["Y", "2a", 0, 0, 0], ["Y", "4i", 0.3671, 0, 0.308], ["Ag", "4i", 0.3019, 0, 0.6193], ["Sn", "4i", 0.0655, 0, 0.3818], ["Sn", "4i", 0.2999, 0, 0.9308]], "relaxed_in": "r²SCAN", "starting_structure": "a guess, made by putting other elements into a known structure and scaling its cell"}, "ground_state": {"method": "r²SCAN", "program": "our DFT code", "energy_above_hull_meV_per_atom": 65, "magnetic_order": "none"}, "notes_on_the_results": {"notes": ["The remaining notes are on the crystal's structure and ground state.", "The crystal's relaxation moved far from the starting structure."]}, "run_times": {"this_property": ["Our DFT code, r²SCAN single point with Bader charges (9 atoms, 480 k-points): 18 s on 16 vCPUs (AMD EPYC)."]}}